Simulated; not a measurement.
{"series": "Pairs of a vacancy of O with a defect on a site of Hf in zircon-type HfSiO4, at the charge 0", "what_changes": "the partner", "about": "These values are gathered from the members' own records, and the series may have further members that aren't given here. A pair of members is compared in the methods that have both. The methods disagree on it if two put it in opposite orders, each by more than any stated margin, and it's otherwise too close to tell if one is within that margin. Signs are counted likewise. A percentage is null where the mean size is within the margin. Agreement between methods doesn't show that they're right.", "quantities": [{"quantity": "the relaxation volume, in Å³", "methods_and_checks": ["Plane-wave PAW DFT, from supercells' stresses, with each method on its own lattice. Against measurements, and as a share of their mean size, HSE06 missed the volumes of 12 dopants in Si, Ge, GaAs and diamond by 20% on average, the pressure shifts of 16 levels in Si, Ge, GaAs and InP by 19%, and the traceless dipoles of 6 defects in Si and diamond by 26%, with every clear sign right. Most of those levels' shifts are largely the band's own. No other host was checked, and so no oxide or nitride."], "members": [{"member": "Si on a site of Hf", "HSE06": -8.3, "DD-r²SCAN": -8.5, "r²SCAN": -8.4}, {"member": "Ti on a site of Hf", "HSE06": -9.9, "DD-r²SCAN": -9.8, "r²SCAN": -9.2}, {"member": "a vacancy of Hf", "HSE06": 6.2, "DD-r²SCAN": 5.0, "r²SCAN": 5.0}], "agreement": {"margin": 0.7, "all methods": {"on_each_member's_sign": {"agree": 3, "disagree": 0}, "on_each_pair's_order": {"agree": 3, "disagree": 0}}, "DD-r²SCAN against HSE06": {"on_each_member's_sign": {"agree": 3, "disagree": 0}, "on_each_pair's_order": {"agree": 3, "disagree": 0}, "mean_difference": -0.433, "mean_absolute_difference_as_percent_of_the_mean_size": 6.1, "mean_absolute_difference_in_changes_between_members_as_percent_of_their_mean_size": 8.1}, "r²SCAN against HSE06": {"on_each_member's_sign": {"agree": 3, "disagree": 0}, "on_each_pair's_order": {"agree": 3, "disagree": 0}, "mean_difference": -0.2, "mean_absolute_difference_as_percent_of_the_mean_size": 8.2, "mean_absolute_difference_in_changes_between_members_as_percent_of_their_mean_size": 11.8}}}]}